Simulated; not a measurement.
{"property": "segregation of a dopant, solute or vacancy to a planar fault", "host": "InN", "host_structure": "wurtzite", "fault": "I2 stacking fault on (0 0 0 1)", "guest": "Sn on a site of N, at a charge of −1", "series": ["Guests on sites of N at the I2 stacking fault on (0 0 0 1) in wurtzite InN"], "definition": "A segregation energy is that of the cell with the guest at a site, less that with it at the reference, 11.1 Å from the fault's middle. A negative one means that the fault binds the guest. The cell has a uniform background of opposite charge, and no free carriers. The record is for this charge alone, which needn't be the stable one. The fault is polar: in r²SCAN an electron's potential energy steps by −0.19 eV across it, as the height rises towards the cation face. So a negative guest lies 0.190 eV higher anywhere below the fault, until free carriers screen the step. Its energies are shifted to count from the crystal on the other side, with the repeated cell's own field taken out. Every method takes r²SCAN's step, so they agree more than they otherwise would.", "method": "r²SCAN, with plane waves and PAW, in a fixed periodic cell of 192 sites, in which the faults lie 23 Å apart and the guest 12.3 Å from its images. The learned potential PET-MAD, which knows no charge, relaxed 24 starts, with the guest or its neighbours pushed off each site. r²SCAN relaxed every atom, from each ideal site and from a form off it, shaken and without symmetry. The plane waves faded out smoothly about a cutoff of 510 eV, with Gaussian smearing of 0.01 eV, and energies are taken to zero width. The k-mesh was 2×2×1, shifted off Γ. The DFT code's search for lower electronic states ran on each final structure, and included magnetic ones. HSE06 and PBEsol repeated the main sites as single points on r²SCAN's structures, at 480 and 480 eV. The structures were scaled by 0.998 for PBEsol, which brings the pure host to that functional's own volume. There is no spin–orbit coupling, and no vibration or temperature. Neighbours are listed out to 2.64 Å, or to 1.22 times the nearest one's distance if that is more.", "known_errors": "No segregation energy has been checked against a measurement. Wider or longer cells moved ten guests' energies by 0.003 eV (3%) on average, and at most by 0.019. A search with about three times the starts, and harder shakes, changed one of 32 cases drawn at random by over 0.01 eV: an interstitial H, by 0.08. None of those guests had a lone pair.", "segregation_energy_on_the_site_nearest_the_fault's_middle_eV": {"r2SCAN": -0.15, "HSE06": -0.169, "PBEsol": -0.12}, "agreement": "The methods agree on the sign. They span 0.049, or 33% of their mean size.", "sites": [{"height_ang": -0.35, "segregation_energy_eV": {"r2SCAN": -0.15, "HSE06": -0.169, "PBEsol": -0.12}, "r2SCAN": {"without_the_guest": {"stacking": "cubic", "neighbours_ang": "3 In at 2.166, 1 In at 2.174", "bader_charge_e": -1.53}, "neighbours_ang": "3 In at 2.583, 1 In at 2.602", "move_off_the_site_ang": 0.04, "bader_charge_e": -0.53, "gap_on_a_mesh_that_misses_the_band_edges_eV": 0.37}}, {"height_ang": 2.52, "segregation_energy_eV": {"r2SCAN": -0.077, "HSE06": -0.097, "PBEsol": -0.052}, "r2SCAN": {"without_the_guest": {"stacking": "cubic", "neighbours_ang": "3 In at 2.164, 1 In at 2.174", "bader_charge_e": -1.54}, "neighbours_ang": "3 In at 2.582, 1 In at 2.585", "move_off_the_site_ang": 0.04, "bader_charge_e": -0.57, "gap_on_a_mesh_that_misses_the_band_edges_eV": 0.42}}, {"height_ang": -3.22, "segregation_energy_eV": {"r2SCAN": 0.021}, "r2SCAN": {"without_the_guest": {"stacking": "hexagonal", "neighbours_ang": "4 In at 2.165", "bader_charge_e": -1.54}, "neighbours_ang": "3 In at 2.584, 1 In at 2.606", "move_off_the_site_ang": 0.02, "bader_charge_e": -0.54, "gap_on_a_mesh_that_misses_the_band_edges_eV": 0.29}}, {"height_ang": 5.39, "segregation_energy_eV": {"r2SCAN": 0.014}, "r2SCAN": {"without_the_guest": {"stacking": "hexagonal", "neighbours_ang": "3 In at 2.162, 1 In at 2.168", "bader_charge_e": -1.55}, "neighbours_ang": "3 In at 2.582, 1 In at 2.586", "move_off_the_site_ang": 0.04, "bader_charge_e": -0.59, "gap_on_a_mesh_that_misses_the_band_edges_eV": 0.39}}, {"height_ang": -8.95, "segregation_energy_eV": {"r2SCAN": 0.186}, "r2SCAN": {"without_the_guest": {"stacking": "hexagonal", "neighbours_ang": "3 In at 2.163, 1 In at 2.168", "bader_charge_e": -1.55}, "neighbours_ang": "3 In at 2.585, 1 In at 2.597", "move_off_the_site_ang": 0.07, "bader_charge_e": -0.58, "gap_on_a_mesh_that_misses_the_band_edges_eV": 0.25}}, {"height_ang": 11.12, "role": "the reference", "stands_at_eV": 0.0, "r2SCAN": {"without_the_guest": {"stacking": "hexagonal", "neighbours_ang": "3 In at 2.163, 1 In at 2.168", "bader_charge_e": -1.55}, "neighbours_ang": "3 In at 2.584, 1 In at 2.595", "move_off_the_site_ang": 0.07, "bader_charge_e": -0.58, "gap_on_a_mesh_that_misses_the_band_edges_eV": 0.28}}], "clean_fault_r2SCAN": {"energy_mJ_per_m2": 83.4, "expansion_along_the_normal_ang": 0.038, "volume_for_each_site_ang3": 15.62}, "perfect_crystal_r2SCAN": {"space_group": "P6_3mc (186)", "unstrained_cell_to_which_the_indices_refer": {"a_ang": 3.548, "b_ang": 3.548, "c_ang": 5.722, "alpha": 90.0, "beta": 90.0, "gamma": 120.0}, "bulk_modulus_at_fixed_shape_and_sites_GPa": 140, "unstrained_gap_eV": 0.08}, "structures_r2SCAN": {"about": "The atoms are those nearest the guest, in Å from it, with z along the fault's normal.", "cell_ang": [[10.643, -6.145, 0.0], [0.0, 12.289, 0.0], [-1.774, -1.024, 22.926]], "at_a_height_of_-0.35_ang": ["Sn 0.000 0.000 0.000", "In 2.098 1.212 0.887", "In -0.012 -2.426 0.890", "In -2.107 1.203 0.890", "In -0.006 -0.004 -2.602", "N -0.005 2.139 -2.969", "N 1.851 -1.074 -2.969", "N -1.861 -1.075 -2.971", "N 1.825 -3.206 0.045", "N -1.863 3.184 0.046", "N 1.859 3.194 0.045", "N 3.696 0.013 0.045", "N -1.842 -3.214 0.044", "N -3.704 0.012 0.044", "N 1.854 1.071 3.059", "N -0.006 -2.148 3.059", "N -1.863 1.069 3.059"], "at_the_reference": ["Sn 0.000 0.000 0.000", "In -2.091 -1.207 0.916", "In 0.008 2.416 0.919", "In 2.097 -1.201 0.919", "In 0.001 0.001 -2.595", "In 0.001 0.001 3.537", "N -1.854 -1.070 -2.962", "N 1.856 -1.068 -2.960", "N 0.002 2.143 -2.960", "N 1.865 -3.181 0.075", "N -1.822 3.205 0.075", "N -1.865 -3.189 0.074", "N -3.694 -0.020 0.074", "N 1.832 3.213 0.075", "N 3.699 -0.019 0.075", "N -1.847 -1.066 3.074", "N 0.003 2.135 3.074", "N 1.850 -1.065 3.074"]}, "run_times": ["r²SCAN relaxation of the perfect crystal, in the DFT code (4 atoms): 14 s on 8 vCPUs (AMD EPYC).", "r²SCAN relaxation of a fault, with single points of it and of the perfect crystal, in the DFT code, 2 runs (16 to 36 atoms): 78 to 188 s each on 16 vCPUs (AMD EPYC).", "a search of a guest's sites and forms on the learned potential PET-MAD (192 atoms): 199 s on 16 vCPUs (Intel Xeon).", "r²SCAN runs of the wide cell without a guest, in the DFT code, 2 runs (192 atoms): 41 to 160 s each on 16 vCPUs (AMD EPYC, Intel Xeon).", "r²SCAN relaxation and single point of a guest at one site, in the DFT code, 12 runs (192 atoms): 469 to 1,670 s each on 16 vCPUs (AMD EPYC, Intel Xeon).", "HSE06 single points on r²SCAN's structures, in the DFT code (192 atoms): 74 s on one H100.", "PBEsol search for the perfect crystal's volume, in the DFT code (4 atoms): 5 s on 8 vCPUs (AMD EPYC).", "PBEsol single points on r²SCAN's structures, in the DFT code, 3 runs (192 atoms): 343 to 448 s each on 16 vCPUs (AMD EPYC, AMD EPYC 9755, Intel Xeon)."]}